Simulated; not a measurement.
{"formula": "Ti5Ge2Bi", "space_group": "I4/mcm", "property": "orbital make-up of the electronic states", "method": {"name": "r²SCAN, with Löwdin's projections of the states", "program": "our DFT code", "known_error": "In our tests on 61 crystals, our DFT code and VASP agreed within 0.05 eV on a centre and 1 point on a share nine times in ten, but another choice of orbitals often changes a share by 10 to 60% of itself, and typically moves a centre by 0.1 eV, or by 0.3 for an early metal's d and 0.7 for a metal's p."}, "notes": ["Our DFT code projects the states on free atoms' orbitals, made orthogonal by Löwdin's method, and our own script averages over energy, so counts and shares are approximate.", "A shell's centre is the mean energy of the middle 80% of its filled states, over all its element's atoms, and its marks are the means around their 10% and 90% points. Its count includes its share of the bonds, so a formally empty shell has one too.", "Energies are from the Fermi level, and states are counted down to −17 eV. A shell may have gaps between its marks, so its centre is a mean and needn't be a level. Weight in a distant band can pull a mark far out, and the centre too.", "Densities of states are of both spins, and are converged to about 5%, except beside narrow peaks and in dips. Those at the Fermi level are averaged over about 0.1 eV, so beside a steep edge they take in its tail.", "The rest of the states lies in shells that aren't named, such as most elements' outer s, or in no orbital, as between the atoms. Most metals' empty p shells aren't projected on, so their neighbours' counts and shares take in part of that weight.", "These states are calculated without spin–orbit coupling, which would split Bi 6p."], "structure": {"cell": {"a": 6.757, "c": 12.147}, "sites": [["Ti", "4c", 0, 0, 0], ["Ti", "16l", 0.1573, 0.6573, 0.145], ["Ge", "8h", 0.3592, 0.8592, 0], ["Bi", "4a", 0, 0, 0.25]], "relaxed_in": "r²SCAN", "starting_structure": "a guess, made by putting other elements into a known structure and scaling its cell"}, "values": {"filled_shells": {"Ti 3d": {"electrons_per_atom": 3.0, "centre_eV": -1.31, "lower_mark_eV": -4.4, "upper_mark_eV": -0.2}, "Ge 4s": {"electrons_per_atom": 1.4, "centre_eV": -9.12, "lower_mark_eV": -10.5, "upper_mark_eV": -5.9}, "Ge 4p": {"electrons_per_atom": 3.2, "centre_eV": -3.11, "lower_mark_eV": -5.7, "upper_mark_eV": -1.5}, "Bi 6s": {"electrons_per_atom": 1.6, "centre_eV": -11.95, "lower_mark_eV": -12.3, "upper_mark_eV": -9.9}, "Bi 6p": {"electrons_per_atom": 3.7, "centre_eV": -3.61, "lower_mark_eV": -5.1, "upper_mark_eV": -2.1}}, "states_at_the_fermi_level_per_eV_per_atom": 0.96, "mean_states_per_eV_per_atom_in_ranges_from_the_fermi_level": {"−1.5 to 0 eV": 0.92, "−0.3 to 0 eV": 1.18, "0 to 0.3 eV": 0.76, "0 to 1.5 eV": 0.68}, "shares_at_the_fermi_level_percent": {"Ti 3d": 90, "Ge 4p": 3, "Bi 6p": 1, "the rest": 6}, "states_at_the_fermi_level_per_eV_per_atom_of_its_element": {"Ti 3d": 1.38, "Ge 4s": 0.007, "Ge 4p": 0.11, "Bi 6s": 0.013, "Bi 6p": 0.074}}, "ground_state": {"method": "r²SCAN", "program": "our DFT code", "energy_above_hull_meV_per_atom": 45, "magnetic_order": "none"}, "notes_on_the_results": {"notes": ["Within 1.5 eV of the Fermi level the density of states, per eV and atom and averaged over about 0.1 eV, is highest (1.63) at −0.45 eV. It stays above half of that from −0.83 to +0.08 eV. Within 1.5 eV of the Fermi level it is lowest (0.12) at the lower end of that range."]}, "run_times": {"this_property": ["Our DFT code, r²SCAN single point with density of states (16 atoms, 6×6×6 k-mesh, 11×11×11 k-mesh for the density of states): 19 s on 16 vCPUs (AMD EPYC)."]}}